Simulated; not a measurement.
{"formula": "LaMg2Ru", "space_group": "Pnma", "property": "orbital make-up of the electronic states", "method": {"name": "r²SCAN, with Löwdin's projections of the states", "program": "our DFT code", "known_error": "In our tests on 61 crystals, our DFT code and VASP agreed within 0.05 eV on a centre and 1 point on a share nine times in ten, but another choice of orbitals often changes a share by 10 to 60% of itself, and typically moves a centre by 0.1 eV, or by 0.3 for an early metal's d and 0.7 for a metal's p."}, "notes": ["Our DFT code projects the states on free atoms' orbitals, made orthogonal by Löwdin's method, and our own script averages over energy, so counts and shares are approximate.", "A shell's centre is the mean energy of the middle 80% of its filled states, over all its element's atoms, and its marks are the means around their 10% and 90% points. Its count includes its share of the bonds, so a formally empty shell has one too.", "Energies are from the Fermi level, and states are counted down to −12 eV, or −17 for La 5d. A shell may have gaps between its marks, so its centre is a mean and needn't be a level. Weight in a distant band can pull a mark far out, and the centre too.", "Densities of states are of both spins, and are converged to about 5%, except beside narrow peaks and in dips. Those at the Fermi level are averaged over about 0.1 eV, so beside a steep edge they take in its tail.", "The d shell of La is wide enough to take in part of the neighbours' states, so its weight in the filled states and at the Fermi level can be too high.", "The f shell of La is empty in the free atom, so its count is mixed in from other states, and its weight in the filled states and at the Fermi level depends much on the projection."], "caution": "Some of these results are doubtful; see the notes after them.", "structure": {"cell": {"a": 7.508, "b": 8.385, "c": 5.977}, "sites": [["La", "4c", 0.0569, 0.25, 0.0999], ["Mg", "8d", 0.1573, 0.0657, 0.6145], ["Ru", "4c", 0.3383, 0.25, 0.9268]], "relaxed_in": "r²SCAN", "starting_structure": "a guess, made by putting other elements into another crystal's structure, and relaxing or resizing it with learned potentials"}, "values": {"filled_shells": {"La 5d": {"electrons_per_atom": 2.6, "centre_eV": -2.18, "lower_mark_eV": -3.7, "upper_mark_eV": -0.5}, "La 4f": {"electrons_per_atom": 0.3, "centre_eV": -1.72, "lower_mark_eV": -2.8, "upper_mark_eV": -0.5}, "Ru 4d": {"electrons_per_atom": 7.7, "centre_eV": -2.03, "lower_mark_eV": -3.1, "upper_mark_eV": -1.0}}, "states_at_the_fermi_level_per_eV_per_atom": 0.43, "mean_states_per_eV_per_atom_in_ranges_from_the_fermi_level": {"−1.5 to 0 eV": 0.64, "−0.3 to 0 eV": 0.47, "0 to 0.3 eV": 0.54, "0 to 1.5 eV": 0.61}, "shares_at_the_fermi_level_percent": {"La 5d": 29, "Ru 4d": 24, "La 4f": 4, "the rest": 43}, "states_at_the_fermi_level_per_eV_per_atom_of_its_element": {"La 5d": 0.51, "La 4f": 0.062, "Ru 4d": 0.42}}, "ground_state": {"method": "r²SCAN", "program": "our DFT code", "energy_above_hull_meV_per_atom": 0, "magnetic_order": "none"}, "notes_on_the_results": {"notes": ["Within 1.5 eV of the Fermi level the density of states, per eV and atom and averaged over about 0.1 eV, is highest (1.12) at the lower end of that range. Within 1.5 eV of the Fermi level it is lowest (0.36) at −0.65 eV.", "The rest of the states lies in shells that aren't named, such as most elements' outer s, or in no orbital, as between the atoms. At the Fermi level it is so large that the named shells are a poor description. Most metals' empty p shells aren't projected on, so their neighbours' counts and shares take in part of that weight.", "The remaining notes are on the crystal's structure and ground state.", "An estimate puts this formula's other structure higher. It rests on a stored DFT result in ABINIT's r²SCAN, shifted by a fit to the scale of our DFT code's r²SCAN. Only the shift depends on a structure that a learned potential relaxed."]}, "run_times": {"this_property": ["Our DFT code, r²SCAN single point with density of states (16 atoms, 150 k-points, 792-point k-mesh for the density of states): 41 s on 16 vCPUs (AMD EPYC)."]}}